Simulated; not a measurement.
{"formula": "PbGa2O5", "space_group": "Cmcm", "property": "Bader charges", "method": {"name": "r²SCAN, with Bader's analysis of the density", "program": "our DFT code", "known_error": "In our tests on over 100 crystals, our DFT code's and VASP's mean charges of an element differed by 0.01 e in the median, and by about 0.3 e at most, in perchlorates, where our DFT code's match a calculation with all the electrons."}, "notes": ["Sites are numbered by element in the order of the structure's list, and are given only where an element's atoms differ by 0.05 e or more.", "A Bader charge is not an oxidation state: in a salt it's usually smaller, and in an alloy it also counts how the atoms share the space.", "Our own script averages the atoms' charges, and gives any maximum of the density on a bond between two like atoms of a non-metal or metalloid to those atoms.", "The values leave out spin–orbit coupling.", "The remaining notes are on the crystal's structure and ground state.", "The gap in r²SCAN is typically 20 to 30% too narrow, by our tests."], "structure": {"cell": {"a": 3.731, "b": 10.112, "c": 10.578}, "sites": [["Pb", "4c", 0, 0.1845, 0.25], ["Ga", "8f", 0, 0.136, 0.5536], ["O", "4c", 0, 0.7851, 0.25], ["O", "8f", 0, 0.0432, 0.107], ["O", "8f", 0, 0.3069, 0.0653]], "relaxed_in": "r²SCAN", "starting_structure": "a guess, made by putting other elements into a known structure and scaling its cell"}, "values": {"mean_charges_e": {"Pb": 2.17, "Ga": 2.01, "O": -1.24}, "charges_of_unlike_sites_e": {"O1": -1.18, "O2": -1.23, "O3": -1.27}, "mean_basin_volumes_Å3": {"Pb": 14.9, "Ga": 7.5, "O": 13.9}}, "ground_state": {"method": "r²SCAN", "program": "our DFT code", "energy_above_hull_meV_per_atom": 92, "magnetic_order": "none"}, "run_times": {"this_property": ["Our DFT code, r²SCAN single point with Bader charges (16 atoms, 192 k-points): 34 s on 4 vCPUs (Intel Xeon)."]}}